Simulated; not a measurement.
{"formula": "Ba7Ga4Ge9", "space_group": "Fmm2", "property": "plasma frequency and Fermi velocity", "method": {"name": "r²SCAN", "program": "The DFT code and BoltzTraP2 26.3.1", "known_error": "In our tests on 28 metals, its plasma frequencies missed the measured ones by 13% in the median and were mostly too high, most of all in the magnets Fe and FeSn, at 1.7 and 2.6 times the measured."}, "notes": ["BoltzTraP2 interpolated the bands from 466 irreducible k-points. The sums over the Fermi surface are at 300 K, without spin–orbit coupling. The plasma frequency is Drude's, unscreened. All electrons are taken to have one mean free path λ, which isn't calculated. Correlations that make electrons heavier are left out."], "values": {"plasma_frequency_eV": 1.59, "rms_fermi_velocity_1e5_m_per_s": 2.68, "resistivity_times_mean_free_path_1e-16_ohm_m2": 62.3, "lowest_plasma_frequency_eV": 0.9, "highest_plasma_frequency_eV": 2.38, "resistivity_times_mean_free_path_along_best_axis_1e-16_ohm_m2": 31.3, "resistivity_times_mean_free_path_along_worst_axis_1e-16_ohm_m2": 136}, "structure": {"cell": {"a": 10.32, "b": 25.84, "c": 8.626}, "sites": [["Ba", "4a", 0, 0, 0], ["Ba", "8b", 0.25, 0.25, 0.0811], ["Ba", "16e", 0.2252, 0.1028, 0.3366], ["Ga", "8c", 0, 0.0621, 0.64], ["Ga", "8c", 0, 0.2015, 0.8386], ["Ge", "4a", 0, 0, 0.3963], ["Ge", "8c", 0, 0.1455, 0.0693], ["Ge", "8c", 0, 0.1562, 0.5894], ["Ge", "8c", 0, 0.203, 0.3224], ["Ge", "8d", 0.1881, 0, 0.6067]], "relaxed_in": "r²SCAN", "starting_structure": "a guess, made by putting other elements into another crystal's structure, and relaxing or resizing it with learned potentials"}, "ground_state": {"method": "r²SCAN", "program": "dft", "energy_above_hull_meV_per_atom": 2, "magnetic_order": "none"}, "notes_on_the_results": {"notes": ["The plasma frequency is 2.38 eV along c, 1.03 along a and 0.90 along b, with a root mean square of 1.59. On their own k-mesh, these sums have 0.38 states per eV and atom at the Fermi level.", "The resistivity times λ is 31.3 × 10⁻¹⁶ Ω m² along c, 113 along a and 136 along b, with a harmonic mean of 62.3."]}, "run_times": {"this_property": ["r²SCAN single point with band energies, 7 runs (20 atoms, 96 k-points): from 20 s (bands at 30 k-points) to 3.6 min (bands at 192 k-points) on 16 vCPUs, summing to 15 min.", "BoltzTraP2, band interpolation and Boltzmann transport, 4 runs (20 atoms): from 2 s (5 bands, 30 irreducible k-points) to 4 s (6 bands, 466 irreducible k-points) on 4 vCPUs (AMD EPYC), summing to 11 s.", "Together these used 3.9 vCPU-hours."]}}